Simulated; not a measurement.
{"formula": "BaB2Se4", "space_group": "Cc", "property": "lattice thermal conductivity", "of": {"temperature_K": 300}, "method": {"name": "the phonons' Boltzmann equation with three-phonon, four-phonon and isotope scattering, and wave-like tunnelling between branches, on forces from r²SCAN+rVV10", "program": "The DFT code, phono3py 4.13 and FourPhonon 1.3, with our own scripts for the force constants", "known_error": "In our test of r²SCAN near 300 K on 44 crystals that are bonded in three dimensions, it lay typically 13% above single crystals' measured values and 50% above polycrystals', and one in ten was off by a factor of 2."}, "notes": ["The crystal is taken as perfectly ordered, and any mixing of its elements on one kind of site, as in a solid solution, would usually lower the conductivity, and greatly if their masses differ widely.", "The conductivity is a mean over directions, for the perfect lattice as it is at 0 K, whether or not that survives to this temperature.", "The force constants were fitted to the forces in 142 randomly displaced supercells, with Born charges found by perturbation theory with r²SCAN.", "The strongest bonds set the cubic forces' share, which says little of a loosely held atom.", "The carriers' medians are weighted by the heat that each mode carries, and that of the free path needn't be the product of the other two. These medians follow whichever modes still carry the heat, so more scattering can raise them.", "The carriers' speed along a direction is only its part that way, and the figures that name no direction are of the mean.", "Branches are counted from the lowest at each wavevector.", "The phonons' mesh has 594 wavevectors, and a listed mode's share of the heat is that of all its equivalent wavevectors together. The modes nearest Γ also stand for the longer waves that the mesh misses, so their shares, and those of the lowest frequencies, depend on the mesh.", "Tunnelling between branches is in the conductivity, and is left out of the shares of the heat and of the medians.", "An element's sites are numbered in the order in which the structure lists them.", "Wavevectors q are in the reciprocal axes of the conventional cell.", "The remaining notes are on the crystal's structure and ground state.", "The gap in r²SCAN+rVV10 is typically 20 to 30% too narrow, by our tests."], "values": {"conductivity_W_per_m_K": 0.89, "conductivity_by_axis_W_per_m_K": {"a": 0.83, "b": 0.59, "c": 1.4}, "principal_conductivities_W_per_m_K": [0.59, 0.64, 1.4], "isotopically_pure_conductivity_W_per_m_K": 0.95, "conductivity_in_100_nm_grains_W_per_m_K": 0.73, "conductivity_by_axis_within_one_100_nm_grain_W_per_m_K": {"a": 0.63, "b": 0.49, "c": 1.2}, "frequency_below_which_heat_is_carried_in_100_nm_grains_cm-1": {"50%": 38, "90%": 207}, "percent_of_heat_by_the_lowest_three_branches_in_100_nm_grains": 55, "lattice_thermal_diffusivity_mm2_per_s": 0.62, "isochoric_heat_capacity_MJ_per_m3_K": 1.43, "heat_carriers": {"median_free_path_nm": 10, "median_speed_km_per_s": 1.7, "median_lifetime_ps": 6.0, "percent_of_heat_capacity_that_carries_half_the_heat": 0.98}, "heat_carriers_along_the_best_direction": {"median_speed_km_per_s": 1.4, "median_lifetime_ps": 3.5, "percent_of_heat_capacity_that_carries_half_the_heat": 1.7}, "heat_carriers_along_the_worst_direction": {"median_speed_km_per_s": 1.6, "median_lifetime_ps": 10, "percent_of_heat_capacity_that_carries_half_the_heat": 0.17}, "frequency_below_which_heat_is_carried_cm-1": {"50%": 30, "90%": 199}, "percent_of_heat_by_frequency_cm-1": {"0 to 25": 39, "25 to 50": 28, "50 to 75": 6, "75 to 100": 3, "100 to 125": 1, "125 to 150": 2, "150 to 175": 5, "175 to 200": 7, "200 to 225": 5, "over 225": 4}, "percent_of_heat_by_branch": {"1": 18, "2": 22, "3": 23, "4": 4, "5": 2, "6": 1, "7 to 42": 30}, "modes_that_carry_the_most_heat": [{"branch": 3, "at": "q = (0, 0, 1/11)", "equivalent_wavevectors": 2, "frequency_cm-1": 21, "speed_km_per_s": 4.2, "lifetime_ps": 29, "percent_of_heat": 4.0}, {"branch": 3, "at": "q = (1/9, 0, 0)", "equivalent_wavevectors": 2, "frequency_cm-1": 17, "speed_km_per_s": 2.9, "lifetime_ps": 49, "percent_of_heat": 3.5}, {"branch": 3, "at": "q = (1/9, 0, −1/11)", "equivalent_wavevectors": 2, "frequency_cm-1": 25, "speed_km_per_s": 4.2, "lifetime_ps": 15, "percent_of_heat": 2.4}, {"branch": 2, "at": "q = (1/9, 0, −1/11)", "equivalent_wavevectors": 2, "frequency_cm-1": 12, "speed_km_per_s": 2.0, "lifetime_ps": 61, "percent_of_heat": 2.3}, {"branch": 1, "at": "q = (0, 0, 1/11)", "equivalent_wavevectors": 2, "frequency_cm-1": 9, "speed_km_per_s": 1.8, "lifetime_ps": 84, "percent_of_heat": 2.1}, {"branch": 3, "at": "q = (0, 1/3, 1/11)", "equivalent_wavevectors": 4, "frequency_cm-1": 30, "speed_km_per_s": 3.5, "lifetime_ps": 9.6, "percent_of_heat": 2.1}, {"branch": 2, "at": "q = (0, 0, 1/11)", "equivalent_wavevectors": 2, "frequency_cm-1": 12, "speed_km_per_s": 2.2, "lifetime_ps": 46, "percent_of_heat": 1.8}, {"branch": 3, "at": "q = (0, 1/3, 0)", "equivalent_wavevectors": 2, "frequency_cm-1": 21, "speed_km_per_s": 3.0, "lifetime_ps": 17, "percent_of_heat": 1.8}], "heat_capacity_weighted_anharmonic_linewidth_percent_of_frequency": 2.7, "cubic_forces_at_classical_thermal_displacements_percent_of_harmonic": 15, "four_phonon_percent_of_heat_carrying_phonons_scattering": 13, "tunnelling_percent_of_conductivity": 14}, "structure": {"cell": {"a": 6.927, "b": 16.517, "c": 6.38, "beta": 112.34}, "sites": [["Ba", "4a", 0, 0.1556, 0], ["B", "4a", 0.0821, 0.4798, 0.9101], ["B", "4a", 0.3109, 0.1352, 0.588], ["Se", "4a", 0.105, 0.2191, 0.5301], ["Se", "4a", 0.2712, 0.4854, 0.7311], ["Se", "4a", 0.3088, 0.0475, 0.7906], ["Se", "4a", 0.4904, 0.1399, 0.4133]], "relaxed_in": "r²SCAN+rVV10", "starting_structure": "a guess, made by putting other elements into another crystal's structure, and relaxing or resizing it with learned potentials"}, "ground_state": {"method": "r²SCAN+rVV10", "program": "dft", "energy_above_hull_meV_per_atom": 0, "magnetic_order": "none"}, "notes_on_the_results": {"notes": ["The direction of the lowest principal value lies along b.", "The conductivity would be 15% higher without four-phonon scattering, and unchanged in the relaxation-time approximation.", "Our own correction for the longest sound waves, which phono3py's mesh samples poorly, gives 12% of the conductivity.", "The grains' walls are taken to scatter every phonon. The conductivity in grains includes 0.12 W/(m K) of tunnelling, which was calculated again with the walls' scattering added to the modes' widths. The values by axis within one grain include tunnelling.", "Tunnelling isn't calculated again for the mean values without four-phonon scattering and with one isotope of each element, but is held at 0.12 W/(m K).", "By the fitted force constants, the lowest optical mode at Γ is 46 cm⁻¹, with 64% of its kinetic energy on Se (39% on Se3 and 12% on Se2) and 35% on Ba; and the lowest mode of the waves that double the cell, at q = (1/2, 1/2, 0), is 18 cm⁻¹, with 59% of its kinetic energy on Se (26% on Se4 and 14% on Se1) and 39% on Ba. Under 40 cm⁻¹ the fit can be off by tens of cm⁻¹, and can hide a weak instability. A mode can be low because its atoms are heavy, so these shares needn't show which atom is held most loosely.", "A separate calculation of its harmonic spectrum, by frozen waves, found no imaginary mode at its own wavevectors."]}, "run_times": {"this_property": ["Drawing of randomly displaced supercells: 2 s on 4 vCPUs (Intel Xeon).", "r²SCAN+rVV10 single point, 146 runs: from 6 s (42 atoms, 6 k-points) to 36 s (70 atoms, 12 k-points) on 16 vCPUs, summing to 38 min.", "r²SCAN DFPT permittivity and Born charges with their ground state (14 atoms, 48 k-points, further k-points of its own for the field's response): 35 s on 16 vCPUs (AMD EPYC).", "phono3py and FourPhonon, phonon Boltzmann transport with three-phonon scattering and randomly sampled four-phonon processes, after a fit of force constants to given forces (14 atoms, 594 three-phonon q-points): 13 min on 16 vCPUs (Intel Xeon).", "Together these used 14 vCPU-hours."]}}